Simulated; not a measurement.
{"material": "amorphous As₃₇Ga₁₂Te₂₈.₁Se₂₂.₉", "family": "chalcogenide glasses", "design": {"Ge": 0, "As": 37, "Sb": 0, "Si": 0, "Ga": 12, "chalcogens": {"Te": 55, "Se": 45}}, "nominal_atomic_percent": {"As": 37, "Ga": 12, "Te": 28.05, "Se": 22.95}, "method": "One small cell of this glass, which a learned potential quenched from the melt. r²SCAN-D3 in the DFT code relaxed the atoms without spin, in a cell whose volume the potential had set, and HSE06 was run on the result. A gap lies between a cell's highest filled and lowest empty levels at Γ. The gap without tail states leaves about four orbitals per hundred atoms out of each band. The formation energy is from the elements' crystals, with no correction. The quench is many orders of magnitude faster than any real melt's, and the glass has no hydrogen or pores, so a deposited film may be denser or lighter. This composition may crystallise or unmix when it is really melted. In tests r²SCAN-D3 lowered the potential's resting cells by 20 to 75 meV/atom, so the potential's structures are approximate.", "check_against_measurements": "None of these values has been checked against measurements.", "atoms_in_the_cell": {"As": 29, "Ga": 9, "Se": 18, "Te": 22}, "shows_crystalline_order": false, "formation_energy_ev_per_atom": -0.075, "r2scan_gap_ev": 0.231, "r2scan_gap_without_tail_states_ev": 1.167, "hse06_gap_ev": 0.341, "hse06_gap_without_tail_states_ev": 1.526, "relaxation": {"converged": true, "steps": 13, "energy_change_ev": -1.571, "largest_force_left_ev_per_angstrom": 0.047}, "structure_from_the_learned_potential": {"cubic_cell_side_angstrom": 13.329, "positions_angstrom": {"As": [[4.204, 8.852, 7.816], [5.603, 12.743, 7.904], [9.383, 5.228, 11.705], [8.106, 3.199, 4.903], [12.928, 5.49, 8.002], [7.163, 6.774, 9.004], [0.112, 9.603, 7.473], [2.344, 5.669, 12.982], [6.206, 1.063, 0.971], [7.926, 5.421, 5.895], [9.987, 3.663, 3.305], [3.088, 10.561, 6.435], [12.936, 6.117, 10.425], [9.223, 5.8, 7.998], [3.165, 0.094, 7.967], [9.691, 8.444, 13.193], [9.567, 1.321, 2.344], [5.338, 11.422, 5.769], [5.689, 6.696, 0.898], [6.312, 3.924, 3.292], [3.305, 7.153, 1.424], [9.131, 6.174, 0.656], [1.881, 2.285, 1.285], [6.945, 5.414, 11.071], [3.25, 12.216, 2.41], [4.468, 3.576, 4.904], [12.553, 2.089, 9.411], [9.61, 11.162, 6.34], [6.094, 9.139, 0.925]], "Ga": [[11.856, 8.158, 2.686], [1.689, 6.778, 5.147], [0.798, 10.54, 3.975], [8.427, 11.594, 12.677], [11.026, 1.488, 6.48], [11.327, 11.221, 1.484], [5.55, 3.049, 8.468], [12.102, 7.609, 6.913], [11.832, 1.481, 13.091]], "Se": [[6.24, 1.446, 6.802], [0.084, 9.858, 1.746], [2.432, 11.875, 9.679], [9.478, 13.324, 5.36], [0.052, 3.267, 0.07], [7.061, 3.146, 10.333], [9.744, 7.93, 6.984], [2.701, 9.014, 4.53], [6.246, 9.358, 6.606], [1.88, 5.981, 7.405], [12.141, 10.179, 9.405], [12.628, 6.866, 4.625], [12.311, 10.671, 5.62], [10.325, 2.474, 8.564], [11.797, 0.262, 2.025], [10.78, 11.198, 12.484], [12.266, 0.325, 11.035], [1.643, 12.763, 4.066]], "Te": [[12.046, 3.199, 4.791], [7.558, 12.222, 1.758], [3.607, 9.495, 0.203], [7.496, 13.171, 10.842], [1.21, 8.195, 10.481], [5.04, 13.229, 12.223], [10.057, 11.62, 8.866], [3.502, 6.604, 10.847], [3.16, 2.387, 9.248], [4.541, 10.426, 9.938], [9.713, 9.643, 2.822], [6.492, 6.56, 3.394], [13.264, 0.511, 7.422], [9.359, 2.265, 13.221], [2.601, 4.865, 3.575], [3.826, 3.535, 13.286], [11.709, 6.122, 1.061], [10.545, 7.417, 10.708], [2.019, 13.17, 0.245], [4.653, 1.017, 3.13], [7.387, 9.207, 11.921], [5.555, 5.443, 7.217]]}}, "structure_relaxed_by_dft": {"cubic_cell_side_angstrom": 13.329, "positions_angstrom": {"As": [[4.287, 8.738, 7.913], [5.512, 12.841, 7.822], [9.472, 5.233, 11.554], [8.12, 3.318, 4.761], [12.894, 5.459, 7.828], [7.301, 6.87, 8.912], [0.065, 9.532, 7.347], [2.05, 5.442, 12.859], [6.34, 0.882, 0.802], [7.878, 5.563, 5.722], [10.164, 3.679, 3.383], [3.061, 10.454, 6.554], [12.715, 6.149, 10.272], [9.25, 5.855, 7.745], [3.089, 0.25, 7.885], [9.864, 8.282, 13.164], [9.541, 1.445, 2.335], [5.273, 11.351, 5.786], [5.299, 6.576, 0.725], [6.359, 3.969, 3.132], [2.931, 7.043, 1.304], [9.447, 5.965, 0.601], [2.158, 2.253, 1.504], [7.039, 5.538, 10.963], [3.472, 12.16, 2.492], [4.586, 3.731, 4.869], [12.821, 2.195, 9.744], [9.482, 11.228, 6.5], [5.794, 9.012, 0.756]], "Ga": [[12.018, 8.177, 2.577], [1.702, 6.758, 5.063], [0.805, 10.617, 4.052], [8.307, 11.458, 12.542], [10.898, 1.531, 7.074], [11.069, 11.292, 1.466], [5.567, 3.061, 8.464], [12.085, 7.511, 6.766], [12.107, 1.526, 0.044]], "Se": [[6.179, 1.527, 6.704], [0.015, 10.09, 1.823], [2.359, 11.932, 9.548], [9.318, 0.132, 5.848], [0.012, 3.261, 1.137], [7.088, 3.206, 10.288], [9.768, 7.949, 6.647], [2.679, 9.03, 4.516], [6.326, 9.409, 6.794], [1.873, 6.088, 7.343], [12.263, 10.213, 9.35], [12.668, 6.787, 4.44], [12.39, 10.962, 5.718], [10.433, 2.428, 9.277], [11.683, 0.211, 2.264], [10.699, 11.306, 12.453], [13.063, 0.475, 11.469], [1.943, 12.698, 4.267]], "Te": [[11.85, 3.155, 5.259], [7.476, 12.01, 1.634], [3.291, 9.433, 0.105], [7.43, 13.206, 10.842], [1.032, 8.15, 10.571], [4.903, 13.249, 12.116], [10.091, 11.597, 8.951], [3.141, 6.345, 10.687], [3.114, 2.529, 9.154], [4.379, 10.417, 9.975], [9.652, 9.333, 2.606], [6.555, 6.598, 3.002], [13.174, 0.431, 7.828], [9.603, 2.22, 13.155], [2.744, 4.91, 3.483], [3.638, 3.383, 12.944], [12.029, 6.519, 0.517], [10.412, 7.476, 10.383], [2.081, 13.128, 0.445], [4.918, 0.946, 3.049], [7.271, 9.019, 11.874], [5.605, 5.42, 7.086]]}}, "run_times": ["a learned potential's quench at 0.5 K/ps in LAMMPS, 4 melts to a run, 4 runs (399 to 400 atoms): 5,647 to 7,575 s each on 4 vCPUs (AMD EPYC).", "a learned potential's quench of 6 small cells in LAMMPS (78 atoms): 193 s on 4 vCPUs (Intel Xeon).", "r²SCAN-D3 relaxation, 6 runs (78 to 82 atoms): 207 to 365 s each on 16 vCPUs (AMD EPYC, Intel Xeon).", "r²SCAN-D3 single point, 6 runs (78 to 82 atoms): 9 to 51 s each on 16 vCPUs (AMD EPYC, Intel Xeon).", "HSE06 single point, 6 runs (78 to 82 atoms): 29 to 51 s each on 16 vCPUs (AMD EPYC, Intel Xeon)."]}